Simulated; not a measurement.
{"material": "I4₁/a CaZnF₄(001) on I-4 ZnGa₂S₄(100)", "family": "junctions of semiconductors and insulators", "design": {"substrate": "ZnGa2S4", "film": "CaZnF4", "fit": 1}, "method": "One abrupt interface between two stoichiometric slabs in vacuum, at 0 K, with the film strained to the substrate. Indices are on the axes of each space group's standard setting. Each crystal was relaxed beforehand in r²SCAN+rVV10 in VASP. The learned potential PET-MAD ranked its faces and endings, and with D3 chose the arrangement, and but for magnetic metals and some other magnets set the film's thinning and inner displacements and each slab's far face, which DFT holds as they are. r²SCAN+rVV10 in our DFT code (PAW, 480 eV, dipole correction) relaxed up to 6 Å on each side of the interface, and the same atoms of each slab alone, for up to three pairs of endings. The values are those of the pair with the highest work of separation less the cost of its two cuts, which is the potential's less what the bare slabs gain in DFT. Band edges are those of the unstrained bulk crystals in HSE06, plus any spin–orbit shift from r²SCAN in VASP, lined up by the atoms' potentials in each slab's middle, and followed to the interface along any field there.", "check_against_measurements": {"summary": "The valence offsets were compared with published measurements on 103 pairs, whatever face was measured, and the conduction offsets on 40, many of them derived from measured gaps. They were 0.91 and 0.93 eV off (root mean square). Half of the valence offsets were within 0.38 eV, but 19 missed by over 1 eV, and the worst by 3.9 eV. Sorted afterwards, those with a face that is said to be made neutral by a partly filled plane, or with a warning of a field, did no better than predicting no change, and those with a gap of over 6 eV were about 1.2 eV off. The work and the dipole are unchecked. About a fifth of the library was added after this comparison: most of its magnets, ordered alloys and semimetals, every crystal of over 24 atoms, and those with Pr, Nd or a noble gas.", "properties": {"valence offset": {"bar": "missed, with a mean error in a change of 0.92 eV, against a bar of 0.35 and 1.76 for predicting no change", "least_change_taken_as_resolved": "0.95 eV"}, "conduction offset": {"bar": "missed, with a mean error in a change of 0.70 eV, against a bar of 0.35 and 1.42 for predicting no change", "least_change_taken_as_resolved": "0.95 eV"}}}, "known_limit": "Our DFT code often warns that a k-mesh, which is shifted off Γ, lacks the crystal's symmetry. For 107 bulk crystals with that warning, the HSE06 gaps were within 0.1 eV of VASP's. Its effect on the slabs is untested.", "warnings": ["Nothing tests how far the two crystals would react in time, or whether this interface could be grown. Other faces, endings or oxygen contents can give very different values."], "caution": "Some of these results are doubtful; see the notes after them.", "substrate": {"formula": "ZnGa2S4", "space_group": "I-4", "lattice_lengths_A": [5.279, 5.279, 10.337], "face": "(100)", "cells_in_the_ending": 1, "outer_planes_before_relaxing": "S₂, ZnGa₂ at 1.4 Å, S₄ at 2.7 Å (the cut goes through a plane of S₄, and leaves it partly filled, with S₂)", "on_the_relaxed_bare_face": "each element's outermost atom lies at a depth of 0.0 Å for S, 1.2 Å for Ga and 1.7 Å for Zn", "hse06_gap_eV": 3.57, "r2scan_rvv10_gap_without_spin_orbit_coupling_eV": 2.95, "spin_orbit_coupling_included": true, "bare_ionisation_energy_eV": 7.73, "bare_electron_affinity_eV": 4.15}, "film": {"formula": "CaZnF4", "space_group": "I4_1/a", "lattice_lengths_A": [5.239, 5.239, 10.921], "face": "(001)", "cells_in_the_ending": 1, "outer_planes_before_relaxing": "F₂, CaZn at 1.0 Å, F₂ at 2.0 Å, F₂ at 2.7 Å", "on_the_relaxed_bare_face": "each element's outermost atom lies at a depth of 0.0 Å for F, 0.8 Å for Zn and 1.0 Å for Ca", "note": "The lattice lengths are the unstrained crystal's, and the bare levels the strained film's.", "hse06_gap_eV": 7.82, "r2scan_rvv10_gap_without_spin_orbit_coupling_eV": 6.02, "spin_orbit_coupling_included": true, "bare_ionisation_energy_eV": 10.41, "bare_electron_affinity_eV": 2.59}, "fit": "2 cells of CaZnF₄(001) on 1 of ZnGa₂S₄(100), with [100] along [010], in 54.6 Å² and 133 atoms; the film is strained by +0.8% and −1.4% in the plane and +0.4% along its normal", "values": {"valence_offset_eV": -3.48, "conduction_offset_eV": 0.78, "work_of_separation_J_per_m2": 0.73, "shortest_distance_across_A": 1.83, "interface_dipole_eV": -0.79, "alignment": "straddling (type I), with the lower conduction edge in ZnGa₂S₄ and the higher valence edge in ZnGa₂S₄"}, "standard_errors": {}, "definitions": {"valence_offset_eV": "The film's valence edge less the substrate's.", "conduction_offset_eV": "The film's conduction edge less the substrate's.", "work_of_separation_J_per_m2": "The energy to part the interface into two relaxed slabs, with the film still strained.", "shortest_distance_across_A": "The shortest distance between an atom of the substrate and one of the film.", "interface_dipole_eV": "How far joining raises the film's levels against the substrate's, from where a common vacuum level puts them."}, "search": ["the learned potential PET-MAD, with D3's dispersion, relaxed 32 placings, and has a work of separation of 0.74 J/m² for this one", "ZnGa₂S₄ ends, before relaxing and in one cell of its face, in S₂, ZnGa₂ at 1.4 Å, S₄ at 2.7 Å (the cut goes through a plane of S₄, and leaves it partly filled, with S₂)", "CaZnF₄ ends, before relaxing and in one cell of its face, in F₂, CaZn at 1.0 Å, F₂ at 2.0 Å, F₂ at 2.7 Å"], "other_endings": [], "bonding": "shortest distance across 1.83 Å (F–Ga, the film's atom first); contacts within 1.17 times their covalent radii and 0.7 Å of both atoms' shortest: F–Ga 1.8 per nm² at 1.83 Å, F–Zn 1.8 per nm² at 2.09 Å, Zn–S 3.7 per nm² at 2.42–2.43 Å, Ca–S 3.7 per nm² at 2.75–2.81 Å", "structure": {"cell_A": [[5.279, 0.0, 0.0], [0.0, 10.337, 0.0], [0.0, 0.0, 51.2]], "symbols": "S S Zn Ga Ga S S S S Zn Ga Ga S S S S Zn Ga Ga S S S S Zn Ga Ga S S S S Zn Ga Ga S S S S Zn Ga Ga S S S S Zn Ga Ga S S F F Ca Zn F F F F Ca Zn F F F F Ca Zn F F F F Ca Zn F F F F Ca Zn F F F F Ca Zn F F F F Ca Zn F F F F Ca Zn F F F F Ca Zn F F F F Ca Zn F F F F Ca Zn F F F F Ca Zn F F F F Ca Zn F F F F Ca Zn F F", "substrate_atoms": 49, "positions_from_the_learned_potential_A": [[1.37, 1.21, 6.76], [3.92, 3.96, 6.88], [0.3, 0.4, 8.49], [4.95, 4.75, 8.6], [2.6, 2.52, 8.0], [3.95, 6.54, 9.52], [1.38, 8.98, 9.56], [1.37, 3.78, 9.61], [3.9, 1.4, 9.62], [2.62, 5.21, 10.94], [2.67, 10.33, 10.91], [0.02, 7.77, 10.92], [1.31, 1.34, 12.18], [4.01, 3.83, 12.22], [3.91, 8.98, 12.25], [1.33, 6.54, 12.32], [5.28, 0.0, 13.56], [5.28, 5.17, 13.56], [2.64, 2.58, 13.56], [3.94, 6.52, 14.82], [1.38, 8.98, 14.86], [1.26, 3.81, 14.9], [3.98, 1.36, 14.94], [2.64, 5.17, 16.2], [2.64, 0.0, 16.2], [5.28, 7.75, 16.2], [1.3, 1.36, 17.46], [4.02, 3.81, 17.5], [3.9, 8.98, 17.54], [1.34, 6.52, 17.58], [5.28, 0.0, 18.84], [5.28, 5.17, 18.84], [2.64, 2.58, 18.84], [3.95, 6.56, 20.06], [1.39, 8.97, 20.1], [1.27, 3.83, 20.17], [3.96, 1.34, 20.21], [2.61, 5.26, 21.44], [2.66, 10.28, 21.49], [0.0, 7.78, 21.46], [1.27, 1.19, 22.77], [4.02, 3.86, 22.63], [3.94, 8.97, 22.84], [1.33, 6.59, 22.86], [5.21, 10.31, 24.38], [0.05, 5.11, 23.99], [2.67, 2.55, 23.91], [1.4, 3.84, 25.24], [3.87, 1.5, 25.44], [4.6, 6.14, 44.44], [1.56, 3.54, 44.43], [3.08, 4.84, 43.43], [0.44, 2.26, 43.62], [4.36, 3.19, 42.57], [1.8, 6.5, 42.58], [1.84, 3.94, 41.67], [4.32, 5.75, 41.68], [3.08, 2.26, 40.75], [0.44, 4.84, 40.72], [1.4, 6.2, 39.75], [4.76, 3.48, 39.75], [2.12, 3.52, 38.99], [4.04, 6.17, 38.99], [0.44, 2.26, 37.99], [3.08, 4.84, 37.97], [1.72, 5.78, 36.98], [4.44, 3.91, 36.98], [4.44, 6.49, 36.24], [1.72, 3.2, 36.25], [0.44, 4.84, 35.23], [3.08, 2.26, 35.25], [4.04, 3.58, 34.23], [2.12, 6.1, 34.23], [4.76, 6.1, 33.5], [1.41, 3.58, 33.5], [3.08, 4.84, 32.5], [0.44, 2.26, 32.49], [4.36, 3.2, 31.49], [1.8, 6.49, 31.5], [1.85, 3.91, 30.7], [4.36, 5.78, 30.73], [3.15, 2.22, 29.78], [0.41, 4.81, 29.79], [1.4, 6.0, 28.6], [4.96, 3.31, 28.81], [2.36, 3.41, 27.92], [4.0, 5.97, 28.01], [0.61, 2.02, 27.24], [2.66, 5.13, 26.88], [1.93, 6.65, 25.95], [4.43, 5.92, 25.36], [4.6, 0.97, 44.44], [1.56, 8.71, 44.43], [3.08, 10.01, 43.43], [0.44, 7.43, 43.62], [4.36, 8.36, 42.57], [1.8, 1.33, 42.58], [1.84, 9.11, 41.67], [4.32, 0.58, 41.68], [3.08, 7.43, 40.75], [0.44, 10.01, 40.72], [1.4, 1.03, 39.75], [4.76, 8.65, 39.75], [2.12, 8.68, 38.99], [4.04, 1.0, 38.99], [0.44, 7.43, 37.99], [3.08, 10.01, 37.97], [1.72, 0.61, 36.98], [4.44, 9.08, 36.98], [4.44, 1.33, 36.24], [1.72, 8.37, 36.25], [0.44, 10.01, 35.23], [3.08, 7.43, 35.25], [4.04, 8.75, 34.23], [2.12, 0.93, 34.23], [4.76, 0.93, 33.5], [1.41, 8.75, 33.5], [3.08, 10.01, 32.5], [0.44, 7.43, 32.49], [4.36, 8.37, 31.49], [1.8, 1.33, 31.5], [1.82, 9.06, 30.72], [4.43, 0.64, 30.84], [3.03, 7.39, 29.72], [0.39, 9.97, 29.78], [1.62, 0.82, 28.79], [4.87, 8.45, 28.88], [2.22, 8.61, 27.89], [4.26, 0.66, 28.21], [0.24, 7.41, 27.02], [3.05, 10.03, 26.86], [1.24, 0.08, 26.0], [4.37, 8.92, 25.85]], "relaxed_positions_A": [[1.37, 1.21, 6.76], [3.92, 3.96, 6.88], [0.3, 0.4, 8.49], [4.95, 4.75, 8.6], [2.6, 2.52, 8.0], [3.95, 6.54, 9.52], [1.38, 8.98, 9.56], [1.37, 3.78, 9.61], [3.9, 1.4, 9.62], [2.62, 5.21, 10.94], [2.67, 10.33, 10.91], [0.02, 7.77, 10.92], [1.31, 1.34, 12.18], [4.01, 3.83, 12.22], [3.91, 8.98, 12.25], [1.33, 6.54, 12.32], [5.28, 0.0, 13.56], [5.28, 5.17, 13.56], [2.64, 2.58, 13.56], [3.94, 6.52, 14.82], [1.38, 8.98, 14.86], [1.26, 3.81, 14.9], [3.98, 1.36, 14.94], [2.64, 5.17, 16.2], [2.64, 0.0, 16.2], [5.28, 7.75, 16.2], [1.3, 1.36, 17.46], [4.02, 3.81, 17.5], [3.9, 8.98, 17.54], [1.34, 6.52, 17.58], [5.28, 0.0, 18.84], [5.28, 5.17, 18.84], [2.64, 2.58, 18.84], [3.95, 6.56, 20.06], [1.4, 8.97, 20.11], [1.26, 3.82, 20.18], [3.96, 1.34, 20.22], [2.61, 5.26, 21.43], [2.65, 10.29, 21.49], [-0.0, 7.79, 21.46], [1.27, 1.2, 22.78], [4.02, 3.85, 22.63], [3.93, 8.97, 22.84], [1.33, 6.6, 22.87], [5.2, 10.3, 24.39], [0.04, 5.12, 23.98], [2.67, 2.55, 23.92], [1.39, 3.86, 25.25], [3.86, 1.5, 25.46], [4.6, 6.12, 44.42], [1.56, 3.53, 44.41], [3.08, 4.83, 43.41], [0.44, 2.25, 43.6], [4.36, 3.18, 42.55], [1.8, 6.49, 42.56], [1.84, 3.93, 41.65], [4.32, 5.74, 41.66], [3.08, 2.25, 40.73], [0.44, 4.83, 40.7], [1.4, 6.19, 39.73], [4.76, 3.47, 39.73], [2.12, 3.5, 38.97], [4.04, 6.16, 38.97], [0.44, 2.25, 37.97], [3.08, 4.83, 37.95], [1.72, 5.77, 36.96], [4.44, 3.9, 36.96], [4.44, 6.48, 36.22], [1.72, 3.19, 36.23], [0.44, 4.83, 35.21], [3.08, 2.25, 35.23], [4.04, 3.57, 34.21], [2.12, 6.09, 34.21], [4.76, 6.09, 33.48], [1.4, 3.57, 33.48], [3.08, 4.83, 32.48], [0.44, 2.25, 32.47], [4.36, 3.19, 31.47], [1.8, 6.48, 31.47], [1.84, 3.9, 30.7], [4.36, 5.77, 30.73], [3.17, 2.22, 29.76], [0.41, 4.8, 29.77], [1.4, 6.0, 28.6], [4.98, 3.3, 28.8], [2.37, 3.41, 27.93], [4.01, 5.96, 28.01], [0.63, 2.01, 27.23], [2.67, 5.12, 26.87], [1.97, 6.67, 25.99], [4.44, 5.9, 25.38], [4.6, 0.96, 44.42], [1.56, 8.7, 44.41], [3.08, 10.0, 43.41], [0.44, 7.41, 43.6], [4.36, 8.35, 42.55], [1.8, 1.32, 42.56], [1.84, 9.1, 41.65], [4.32, 0.57, 41.66], [3.08, 7.42, 40.73], [0.44, 10.0, 40.7], [1.4, 1.02, 39.73], [4.76, 8.64, 39.73], [2.12, 8.67, 38.97], [4.04, 0.99, 38.97], [0.44, 7.42, 37.97], [3.08, 10.0, 37.95], [1.72, 0.6, 36.96], [4.44, 9.07, 36.96], [4.44, 1.31, 36.22], [1.72, 8.35, 36.23], [0.44, 10.0, 35.21], [3.08, 7.42, 35.23], [4.04, 8.74, 34.21], [2.12, 0.92, 34.21], [4.76, 0.92, 33.48], [1.4, 8.74, 33.48], [3.08, 10.0, 32.48], [0.44, 7.42, 32.47], [4.36, 8.35, 31.47], [1.8, 1.31, 31.47], [1.81, 9.05, 30.72], [4.44, 0.62, 30.83], [3.03, 7.39, 29.71], [0.39, 9.97, 29.74], [1.65, 0.82, 28.78], [4.87, 8.44, 28.88], [2.2, 8.62, 27.91], [4.29, 0.65, 28.22], [0.25, 7.41, 27.02], [3.05, 10.02, 26.86], [1.23, 0.06, 26.01], [4.36, 8.9, 25.88]], "largest_force_eV_per_A": 0.075}, "notes_on_the_results": {"warnings": ["ZnGa₂S₄'s bare levels, and so the dipole, are those of its partly filled plane, and may be far from a real surface's. So may the line-up, where the crystals hardly bond.", "The joined cell has rearranged, moving an atom of F in CaZnF₄ by 2.1 Å, and another search could end elsewhere."]}, "run_times": ["structure search with the learned potential PET-MAD and D3 (133 atoms): 327 s on 16 vCPUs (AMD EPYC).", "r²SCAN+rVV10 potentials and edges of a bulk crystal in our DFT code, 2 runs (7 to 12 atoms): 5 to 9 s each on 16 vCPUs (AMD EPYC).", "HSE06 band edges of a bulk crystal in our DFT code, 2 runs (7 to 12 atoms): 11 to 12 s each on 16 vCPUs (AMD EPYC).", "r²SCAN+rVV10 relaxation of a slab in our DFT code, 3 runs (49 to 133 atoms): 62 to 207 s each on 16 vCPUs (AMD EPYC, Intel Xeon).", "r²SCAN+rVV10 single point of a slab in our DFT code, 3 runs (49 to 133 atoms): 15 to 72 s each on 16 vCPUs (AMD EPYC)."]}